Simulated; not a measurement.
{"film": "amorphous In–Ga oxide (In:Ga = 1:5)", "defect": "an oxygen vacancy", "series": "Oxygen vacancies in amorphous In–Ga oxide (In:Ga = 1:5), from site to site", "method": "Plane-wave PAW DFT in our DFT code, at the one k-point (¼, ¼, ¼) and at the film's own fixed lattice. r²SCAN found the structures, with the middle of a smooth cutoff at 330 eV in the searches and then at 540 eV. HSE06, DD-PBE0 and HISS are single points at those structures, at 510 eV. DD-PBE0 has 1/ε∞ = 0.298 of exact exchange, by the film's calculated ε∞, and HISS is a double range-separated hybrid. An even number of electrons was relaxed without spin, and then tested for a lower magnetic state in r²SCAN, but in the hybrids only at saddles with a narrow gap. \"HSE06, relaxed\" is no single point, but has each structure converged again in HSE06. At each charge DFT relaxed starting structures about the site, and for a full shell that stayed there a learned potential proposed more. The lowest form at the site was taken, which needn't be the lowest in the cell. Where hops were searched, it then settled, step by step, into any lower minimum that it reaches with its electrons kept, either over less than 0.2 eV or, if that minimum is no hop away, by a way no higher than its lowest hop. Values are for the settled form unless they say otherwise. A vacancy lies at that O site of the perfect film which is left over when all O are matched to those by the least movement, so it can move while trapped electrons stay on some of the same metals. An ionised one often settles at another site, and its main level then includes that move. Annealing, which wasn't done, would let an ionised one find lower sites and the glass close up further about it, and so raise its levels. A hop moves an O or H by over 1.5 Å to another site, or changes what an H is bonded to. It keeps any trapped electrons at every minimum and saddle on its way, and in r²SCAN has a barrier back of at least 0.15 eV. Its barrier is r²SCAN's highest saddle over the start, with no zero-point energy or correction for images. Where it has several, those within 0.1 eV of that one were tested too, and some lower ones, as where its prefactor is large. Its rate adds the waiting time over any of them that lengthens the wait by a quarter or more in some method. An untested one may still be the slowest. A rate is along that one way, and counts no time in any minimum but the start. A hop's end may fall further. A single hop may be undone, so these aren't the activation energies of diffusion. Climbing-image nudged elastic bands (NEBs) ran towards the likeliest neighbouring minima. A saddle was sought at each hump, and any that converged was relaxed down both sides, until saddles, or NEBs with no hump, joined the two ends, or a few rounds had run. The lowest hops found are given, with each sort of end in turn. Rates are from harmonic transition-state theory with quantum modes and no thermal expansion, times Skodje and Truhlar's tunnelling factor for a parabolic barrier. A prefactor is one saddle's rate divided by exp(−barrier/kT), so it includes the zero-point energy, which the barrier leaves out. Every method's rate has r²SCAN's prefactor, in which any other mode within 15 cm⁻¹ of zero counts as 15. The modes are the whole cell's, at the lower cutoff. Structures and charges are r²SCAN's. In, Ga and Zn count as bonded to O within 2.65, 2.35 and 2.5 Å, and to H within 2.45, 2.2 and 2.25. A bond to O is broken or made if it passes that by 0.15 Å on both sides. Coordinates are in Å from the O, the vacant site, the H or the middle of two H.", "film's_making": "The film is modelled by 8 cubic, periodic and stoichiometric cells of 180 atoms, with no surface and no hydrogen of their own. A learned potential cooled each from a melt, at 10 K/ps from 1,900 to 700 K, at no pressure. r²SCAN relaxed the cells to zero pressure, though a cube keeps a shear stress of about 1 GPa, and aged them: it put a vacancy (neutral, and +2) or a proton at each O, or a hydride beside each metal atom, relaxed, undid that and relaxed again, and kept any form that was over 0.04 eV lower with no O–O or metal–metal bond. A wider search can still find lower ones. A sputtered or ALD film isn't made so, and its structure may differ.", "known_errors": "At 34 sites r²SCAN's search was repeated with twice the effort and another seed. Of their 50 lowest barriers, 37 stayed within 0.05 eV. The rest moved by a median of 24%, and three several-fold, mostly as the defect began in another form. At the full cutoff and with opposite finite differences, 12 hops' r²SCAN prefactors moved by 0.08 of a decade (root mean square; 20%), but the harmonic approximation itself wasn't tested. Converged again in cells eight times as large, in r²SCAN at the lower cutoff, 61 barriers moved by 0.10 eV (root mean square; 12% of their mean), and most where the defect rearranges the film widely. Nine more had saddles whose filled level lay over r²SCAN's conduction edge or within 0.3 eV of it, and at least four of those ionised. Even with their electrons kept at the defect, the nine fell by 25% on average (17% in HSE06 at those structures), and two by over 75%. At the same structures, 31 r²SCAN barriers differed in VASP by 0.05 eV (root mean square; 6%). Against the RPA at the same structures, 36 barriers of defects with H were on average 12% lower in r²SCAN, and 7 to 8% in HSE06 and DD-PBE0, while HISS's scattered by 12%. For 24 of bare vacancies, the root mean square difference was 5% in HSE06 and DD-PBE0, 10% in r²SCAN and 14% in HISS. ", "lab_check": "We found no measured barrier or rate that is known to be this defect's, so these values are unchecked. Models of films' anneals and transistors' drift that were built on like calculations have missed their tests against measurements.", "cell": {"atoms": "In12 Ga60 O108", "side_Å": 12.98, "film's_density_g/cm³": 5.5}, "site": "cell 8, site 93 (InGa2), an O that was chosen at random, apart from its cell's others", "charges": [{"charge": "+2", "start": {"vacant_O_site_in_the_perfect_film,_which_isn't_the_chosen_one": {"its_metals_(and_how_many_O_each_has)": "Ga at 1.91 Å (4 O), Ga at 1.97 Å (5 O), In at 2.16 Å (5 O)", "Bader_charge_e": -1.32, "electron's_potential_energy_over_the_mean_at_O_eV": 0.29}}, "search": "22 relaxations at neighbouring places, 51 NEBs and 54 saddles", "hops": [{"hop": "the vacancy moves", "saddles_on_the_way": 3, "at_the_highest": "a rearrangement on the way", "film's_change": {"furthest_move": "O by 2.06 Å", "move_over_0.5_Å": "9 O, 3 Ga and 2 In", "bonds_broken": "3 In–O and 4 Ga–O", "bonds_made": "3 In–O and 7 Ga–O"}, "saddle": {"its_unstable_mode_moves_most": "O", "moving_O's_metals": "Ga at 1.80 Å (4 O), Ga at 1.86 Å (5 O)", "atoms_within_3.5_Å_of_the_moving_O_xyz": "O 0.00 0.00 0.00; Ga 0.05 -0.54 -1.72; Ga -1.35 -0.27 1.26; Ga 1.08 -2.17 0.75; O -0.77 -2.12 1.19; O 2.22 -1.31 -0.37; O 1.13 0.97 -2.21; O -0.99 1.39 2.10; Ga 1.78 1.90 -0.78; O -2.86 -0.04 0.15; O -1.21 0.39 -2.81; O 2.57 1.73 0.85; O 0.19 -2.31 -2.28; O 0.83 3.38 -0.15", "imaginary_wavenumber_cm⁻¹": 82}, "end": {"metals_about_the_emptied_site": "Ga3"}, "end_over_the_start_eV": {"r²SCAN": 0.64, "HSE06": 0.63, "DD-PBE0": 0.62, "HISS": 0.68, "HSE06, relaxed": 0.62}, "barrier_eV": {"r²SCAN": 0.8, "HSE06": 0.8, "DD-PBE0": 0.8, "HISS": 0.86, "HSE06, relaxed": 0.8}, "barrier's_range_across_methods": {"eV": 0.06, "percent_of_their_mean": 7}, "zero-point_change_eV": -0.03, "other_saddles_that_slow_it": [{"over_r²SCAN's_highest_eV": {"r²SCAN": -0.07, "HSE06": -0.04, "DD-PBE0": -0.02, "HISS": 0.07}, "imaginary_wavenumber_cm⁻¹": 112, "zero-point_change_eV": -0.04, "prefactor_THz": {"100 °C": 8.5, "250 °C": 7.2, "400 °C": 6.7}}], "rates": {"100 °C": {"prefactor_THz": 7.6, "log10_of_the_rate_per_second": {"r²SCAN": 2.1, "HSE06": 2.0, "DD-PBE0": 1.9, "HISS": 0.4, "HSE06, relaxed": 2.0}, "range_in_decades": 1.7}, "250 °C": {"prefactor_THz": 6.9, "log10_of_the_rate_per_second": {"r²SCAN": 5.1, "HSE06": 5.0, "DD-PBE0": 4.9, "HISS": 3.9, "HSE06, relaxed": 5.0}, "range_in_decades": 1.2}, "400 °C": {"prefactor_THz": 6.6, "log10_of_the_rate_per_second": {"r²SCAN": 6.7, "HSE06": 6.7, "DD-PBE0": 6.6, "HISS": 5.8, "HSE06, relaxed": 6.6}, "range_in_decades": 0.9}}, "notes": ["Its rates count the other saddle given too, while the barrier and the prefactor beside them are those of r²SCAN's highest alone. A height over it is from single points at both saddles, as the search left them, with spin tested only at a narrow gap. Relaxed HSE06 takes HSE06's."]}, {"hop": "the vacancy moves", "saddles_on_the_way": 4, "at_the_highest": "a rearrangement on the way", "film's_change": {"furthest_move": "O by 2.19 Å", "move_over_0.5_Å": "7 O, 3 Ga and 1 In", "bonds_broken": "2 In–O and 6 Ga–O", "bonds_made": "2 In–O and 7 Ga–O"}, "saddle": {"its_unstable_mode_moves_most": "O", "moving_O's_metals": "Ga at 1.80 Å (4 O), Ga at 1.87 Å (4 O)", "atoms_within_3.5_Å_of_the_moving_O_xyz": "O 0.00 0.00 0.00; Ga -1.21 0.21 1.32; Ga 1.66 0.88 0.00; Ga -0.91 1.86 -1.39; O -2.25 0.43 -1.14; Ga -1.45 -1.09 -1.86; O 0.99 2.13 -1.18; O 2.67 -0.62 -0.42; O -0.62 1.65 2.34; O -1.21 -1.28 2.35; O 0.14 -1.57 -2.59; O 2.01 1.80 1.59; O -1.91 -2.56 -0.87; In 2.14 -2.53 0.41; O -3.02 0.56 1.52; O -1.45 3.13 -0.14; O 1.71 -0.38 3.03", "imaginary_wavenumber_cm⁻¹": 130}, "end": {"metals_about_the_emptied_site": "Ga3"}, "end_over_the_start_eV": {"r²SCAN": 0.09, "HSE06": 0.1, "DD-PBE0": 0.09, "HISS": 0.04, "HSE06, relaxed": 0.09}, "barrier_eV": {"r²SCAN": 0.94, "HSE06": 0.95, "DD-PBE0": 0.94, "HISS": 0.93, "HSE06, relaxed": 0.94}, "barrier's_range_across_methods": {"eV": 0.02, "percent_of_their_mean": 2}, "zero-point_change_eV": -0.02, "other_saddles_that_slow_it": [{"over_r²SCAN's_highest_eV": {"r²SCAN": -0.09, "HSE06": -0.11, "DD-PBE0": -0.11, "HISS": -0.08}, "imaginary_wavenumber_cm⁻¹": 68, "zero-point_change_eV": -0.01, "prefactor_THz": {"100 °C": 3.2, "250 °C": 3.3, "400 °C": 3.3}}, {"over_r²SCAN's_highest_eV": {"r²SCAN": -0.13, "HSE06": -0.1, "DD-PBE0": -0.08, "HISS": 0.0}, "imaginary_wavenumber_cm⁻¹": 110, "zero-point_change_eV": -0.03, "prefactor_THz": {"100 °C": 11.0, "250 °C": 9.8, "400 °C": 9.4}}], "rates": {"100 °C": {"prefactor_THz": 160.0, "log10_of_the_rate_per_second": {"r²SCAN": 0.9, "HSE06": 0.9, "DD-PBE0": 0.9, "HISS": 0.4, "HSE06, relaxed": 0.9}, "range_in_decades": 0.6}, "250 °C": {"prefactor_THz": 170.0, "log10_of_the_rate_per_second": {"r²SCAN": 4.2, "HSE06": 4.2, "DD-PBE0": 4.3, "HISS": 3.9, "HSE06, relaxed": 4.3}, "range_in_decades": 0.4}, "400 °C": {"prefactor_THz": 170.0, "log10_of_the_rate_per_second": {"r²SCAN": 6.1, "HSE06": 6.0, "DD-PBE0": 6.1, "HISS": 5.8, "HSE06, relaxed": 6.1}, "range_in_decades": 0.3}}, "notes": ["Its rates count the other saddles given too, while the barrier and the prefactor beside them are those of r²SCAN's highest alone. A height over it is from single points at both saddles, as the search left them, with spin tested only at a narrow gap. Relaxed HSE06 takes HSE06's."]}, {"hop": "the vacancy moves", "saddles_on_the_way": 3, "at_the_highest": "a rearrangement on the way", "film's_change": {"furthest_move": "O by 2.18 Å", "move_over_0.5_Å": "7 O, 4 Ga and 2 In", "bonds_broken": "2 In–O and 4 Ga–O", "bonds_made": "3 In–O and 8 Ga–O"}, "saddle": {"its_unstable_mode_moves_most": "O", "moving_O's_metals": "Ga at 2.04 Å (5 O), In at 2.19 Å (6 O), Ga at 2.24 Å (5 O), In at 2.46 Å (5 O)", "atoms_within_3.5_Å_of_the_moving_O_xyz": "O 0.00 0.00 0.00; Ga -1.90 0.70 -0.23; In 1.12 -1.63 -0.94; Ga 1.18 1.51 -1.16; In -0.80 -1.39 1.87; O -2.37 -0.78 0.75; O -1.32 2.31 0.55; O 1.49 2.22 0.54; O 1.89 0.06 -1.97; Ga 0.06 2.24 1.75; O -1.97 0.88 -2.10; O -0.18 -3.03 0.85; O 2.59 -1.81 0.53; O -0.20 -2.92 -1.87; O 0.19 2.62 -2.28", "imaginary_wavenumber_cm⁻¹": 110}, "end": {"metals_about_the_emptied_site": "InGa2"}, "end_over_the_start_eV": {"r²SCAN": 0.84, "HSE06": 0.81, "DD-PBE0": 0.8, "HISS": 0.84, "HSE06, relaxed": 0.8}, "barrier_eV": {"r²SCAN": 1.05, "HSE06": 1.09, "DD-PBE0": 1.13, "HISS": 1.23, "HSE06, relaxed": 1.09}, "barrier's_range_across_methods": {"eV": 0.18, "percent_of_their_mean": 16}, "zero-point_change_eV": -0.06, "other_saddles_that_slow_it": [{"over_r²SCAN's_highest_eV": {"r²SCAN": -0.18, "HSE06": -0.2, "DD-PBE0": -0.22, "HISS": -0.28}, "imaginary_wavenumber_cm⁻¹": 79, "zero-point_change_eV": -0.02, "prefactor_THz": {"100 °C": 15.0, "250 °C": 14.0, "400 °C": 14.0}}], "rates": {"100 °C": {"prefactor_THz": 100.0, "log10_of_the_rate_per_second": {"r²SCAN": -0.2, "HSE06": -0.8, "DD-PBE0": -1.2, "HISS": -2.6, "HSE06, relaxed": -0.8}, "range_in_decades": 2.4}, "250 °C": {"prefactor_THz": 87.0, "log10_of_the_rate_per_second": {"r²SCAN": 3.8, "HSE06": 3.4, "DD-PBE0": 3.1, "HISS": 2.1, "HSE06, relaxed": 3.4}, "range_in_decades": 1.7}, "400 °C": {"prefactor_THz": 81.0, "log10_of_the_rate_per_second": {"r²SCAN": 5.9, "HSE06": 5.6, "DD-PBE0": 5.4, "HISS": 4.7, "HSE06, relaxed": 5.6}, "range_in_decades": 1.3}}, "notes": ["Its rates count the other saddle given too, while the barrier and the prefactor beside them are those of r²SCAN's highest alone. A height over it is from single points at both saddles, as the search left them, with spin tested only at a narrow gap. Relaxed HSE06 takes HSE06's."]}]}, {"charge": "0", "start": {"vacant_O_site_in_the_perfect_film": {"its_metals_(and_how_many_O_each_has)": "Ga at 1.82 Å (4 O), Ga at 1.85 Å (4 O), In at 2.13 Å (5 O)", "Bader_charge_e": -1.31, "electron's_potential_energy_over_the_mean_at_O_eV": -0.03}, "trapped_electrons": {"of_the_highest_filled_level": "Ga with 3 O has 22% (and gains 0.65 e), Ga with 3 O has 20% (and gains 0.55 e)", "closest_of_those_metals": "Ga–Ga at 2.62 Å, against 3.61 in the perfect film"}}, "search": "16 relaxations at neighbouring places, 12 NEBs and 14 saddles", "ionising": "It can give electrons to the conduction band. In r²SCAN the lowest such way found has its top 1.39 eV over the start. That is only an upper bound, and has no rate, since the band lies well over its true edge at this k-point. That way is lower than any hop that was found at this charge, so in r²SCAN it would probably ionise first.", "hops": [{"hop": "the vacancy moves", "saddles_on_the_way": 1, "film's_change": {"furthest_move": "O by 2.88 Å", "move_over_0.5_Å": "1 O, 2 In and 3 Ga", "bonds_broken": "4 In–O and 5 Ga–O", "bonds_made": "1 In–O and 6 Ga–O"}, "saddle": {"its_unstable_mode_moves_most": "O", "moving_O's_metals": "Ga at 1.98 Å (5 O), Ga at 2.08 Å (4 O), Ga at 2.25 Å (4 O), Ga at 2.26 Å (4 O)", "atoms_within_3.5_Å_of_the_moving_O_xyz": "O 0.00 0.00 0.00; Ga -1.61 1.03 -0.49; Ga -0.61 -0.52 1.92; Ga 0.04 -1.06 -1.99; Ga 1.99 0.84 0.66; O -1.61 1.78 1.30; O -2.81 -0.47 -0.16; O -0.73 -2.34 1.51; O 1.89 -1.04 -2.05; O -0.51 2.84 -0.83; O 2.24 1.87 -0.90; O -0.36 -2.80 -1.35; In -2.00 -2.41 -0.09; O 0.70 1.49 -2.93; O 3.33 -0.44 0.25; Ga -0.60 3.27 0.96; Ga 2.36 0.72 -2.44", "imaginary_wavenumber_cm⁻¹": 355}, "end": {"trapped_electrons": {"in_a_bond_whose_level_is_mixed_with_r²SCAN's_highest_valence_state,_or_lies_under_it": "Ga with 3 O (and gains 0.61 e), Ga with 3 O (and gains 0.63 e)", "closest_of_those_metals": "Ga–Ga at 2.65 Å, against 3.34 in the perfect film"}, "metals_about_the_emptied_site": "Ga2"}, "end_over_the_start_eV": {"r²SCAN": -0.48, "HSE06": -0.51, "DD-PBE0": -0.55, "HISS": -0.6, "HSE06, relaxed": -0.52}, "barrier_eV": {"r²SCAN": 1.88, "HSE06": 2.17, "DD-PBE0": 2.4, "HISS": 2.82, "HSE06, relaxed": 2.16}, "barrier's_range_across_methods": {"eV": 0.93, "percent_of_their_mean": 41}, "zero-point_change_eV": -0.09, "rates": {"100 °C": {"prefactor_THz": 640.0, "log10_of_the_rate_per_second": {"HSE06": -14.6, "DD-PBE0": -17.6, "HISS": -23.2, "HSE06, relaxed": -14.4}, "range_in_decades": 8.8}, "250 °C": {"prefactor_THz": 420.0, "log10_of_the_rate_per_second": {"HSE06": -6.3, "DD-PBE0": -8.5, "HISS": -12.5, "HSE06, relaxed": -6.2}, "range_in_decades": 6.3}, "400 °C": {"prefactor_THz": 350.0, "log10_of_the_rate_per_second": {"HSE06": -1.7, "DD-PBE0": -3.4, "HISS": -6.5, "HSE06, relaxed": -1.7}, "range_in_decades": 4.9}}, "notes": ["At the saddle, in r²SCAN, the highest filled level lies over the conduction edge or within 0.3 eV of it, so in a larger cell the band may take its electrons.", "At the saddle, in HISS, two electrons are unpaired, though the structure was found without spin."]}, {"hop": "the vacancy moves", "saddles_on_the_way": 1, "film's_change": {"furthest_move": "O by 2.46 Å", "move_over_0.5_Å": "2 O, 2 In and 4 Ga", "bonds_broken": "4 In–O and 4 Ga–O", "bonds_made": "1 In–O and 6 Ga–O"}, "saddle": {"its_unstable_mode_moves_most": "O", "moving_O's_metals": "Ga at 1.78 Å (4 O), In at 1.97 Å (5 O)", "atoms_within_3.5_Å_of_the_moving_O_xyz": "O 0.00 0.00 0.00; Ga 0.65 0.98 -1.33; In -1.93 -0.24 0.32; Ga 0.92 -2.48 -0.40; O 2.43 0.62 -1.01; O -0.75 -0.64 2.57; O 0.11 0.40 -2.95; Ga -0.07 1.05 3.11; O 1.73 -2.51 1.35; O 0.85 2.33 2.23; O -2.79 1.43 1.18; Ga 0.40 -2.19 2.61", "imaginary_wavenumber_cm⁻¹": 218}, "end": {"trapped_electrons": {"of_the_highest_filled_level": "In with 3 O has 22% (and gains 0.65 e), Ga with 3 O has 19% (and gains 0.56 e)", "closest_of_those_metals": "In–Ga at 2.63 Å, against 3.69 in the perfect film"}, "metals_about_the_emptied_site": "InGa2"}, "end_over_the_start_eV": {"r²SCAN": -0.81, "HSE06": -0.93, "DD-PBE0": -0.98, "HISS": -1.06, "HSE06, relaxed": -0.93}, "barrier_eV": {"r²SCAN": 2.52, "HSE06": 2.74, "DD-PBE0": 2.92, "HISS": 3.16, "HSE06, relaxed": 2.72}, "barrier's_range_across_methods": {"eV": 0.65, "percent_of_their_mean": 23}, "zero-point_change_eV": 0.01, "rates": {"100 °C": {"prefactor_THz": 25.0, "log10_of_the_rate_per_second": {"DD-PBE0": -26.0, "HSE06, relaxed": -23.4}, "range_in_decades": 2.6}, "250 °C": {"prefactor_THz": 29.0, "log10_of_the_rate_per_second": {"DD-PBE0": -14.6, "HSE06, relaxed": -12.8}, "range_in_decades": 1.9}, "400 °C": {"prefactor_THz": 32.0, "log10_of_the_rate_per_second": {"DD-PBE0": -8.3, "HSE06, relaxed": -6.9}, "range_in_decades": 1.4}}, "notes": ["At the saddle, in r²SCAN, HSE06 and HISS, the highest filled level lies over the conduction edge or within 0.3 eV of it, so in a larger cell the band may take its electrons.", "At the saddle, in DD-PBE0 and HISS, two electrons are unpaired, though the structure was found without spin.", "At the saddle, the program warns of gap_may_close in DD-PBE0 and HISS."]}]}], "note_on_the_runs": "A run of rough relaxations has up to four, with the time of all and the steps of the longest.", "run_times": ["rough r²SCAN relaxations of a search, in our DFT code, 12 runs (179 atoms): 181 to 1,276 s each on 4 vCPUs (AMD EPYC, Intel Xeon).", "rough r²SCAN bands, with their saddles and descents, in our DFT code, 41 runs (179 atoms): 83 to 2,189 s each on 8 vCPUs (AMD EPYC, Intel Xeon).", "rough r²SCAN bands, with their saddles and descents, in our DFT code, 22 runs (179 atoms): 160 to 5,487 s each on 4 vCPUs (AMD EPYC, Intel Xeon).", "r²SCAN saddle search and single point, in our DFT code, 6 runs (179 atoms): 197 to 637 s each on 8 vCPUs (AMD EPYC, Intel Xeon).", "single points in HSE06, DD-PBE0, HISS, with the search for lower states, in our DFT code, 10 runs (179 atoms): 39 to 213 s each on one H100.", "HSE06 saddle search and single point, in our DFT code, 5 runs (179 atoms): 27 to 38 s each on one H100.", "r²SCAN relaxation and single point, in our DFT code, 5 runs (179 atoms): 187 to 593 s each on 8 vCPUs (AMD EPYC, Intel Xeon).", "HSE06 relaxation and single point, in our DFT code, 5 runs (179 atoms): 23 to 38 s each on one H100.", "the whole cell's rough r²SCAN force constants, by finite differences, in our DFT code, 11 runs (179 atoms): 186 to 246 s each on one H100.", "single points in r²SCAN, HSE06, DD-PBE0, HISS, with the search for lower states, in our DFT code, 7 runs (179 atoms): 39 to 56 s each on one H100."]}